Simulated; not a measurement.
{"property": "nucleation of a metal on a surface: a small cluster, flat against heaped", "metal": "Sb", "atoms": 3, "substrate": "Ag(111)", "series": ["Sb clusters on Ag(111), by the number of atoms", "Clusters of 3 atoms on Ag(111), by the metal", "Clusters of 3 Sb atoms, by the substrate"], "slab": "The slab was cut from the bulk crystal, and its lowest 32 atoms are held. Its cell has 64 atoms.", "method": "Plane-wave PAW DFT, with a dipole correction, a 3×3 k-mesh and 0.15 eV of Gaussian smearing, from which the energies are extrapolated to none. r²SCAN+rVV10 (cutoff 450 eV) chose the structures. RPBE (420 eV) and PBEsol (420 eV) relaxed those again wherever they give a value, with no wider search. Each of these has its own lattice constant. In the DFT code each final energy had a search for lower electronic states with collinear spins, which doesn't try every magnetic order. There is no spin–orbit, zero-point or thermal term, and no vibrations were calculated. The free atom is in each method's lowest state, which needn't be the real atom's.", "search": "The learned potentials PET-MAD-S v1.6.0 and PET-OMat-S v1.0.0 (with D3) relaxed 200 random, grown and altered starts, and any that split or came within 4.3 Å of its periodic image was dropped. r²SCAN+rVV10 at 450 eV on a 2×2 k-mesh shifted off Γ began to relax 8 of their low structures, and went on with 4, of which 2 had the full settings. A potential also chose some of the relaxations' steps, but every structure here ends on DFT's own forces (at most 0.06 eV/Å, or 0.08 in the other relaxed methods).", "definitions": "A cluster is heaped if an atom sits on top of others, or stands over 1.2 Å above one and clearly further from the slab, so an upright one counts. Any other is called flat, and can be tilted, puckered or even three-dimensional. Either may be a saddle. One under which a bond of the slab has parted counts apart, as reacted. Reactions, alloying and defects weren't searched for. But for their difference, the energies are of the lower of flat and heaped, and a positive binding is a gain.", "known_errors": "This method missed our own marks against measurements. In r²SCAN+rVV10, dimers' binding on metals had a median error of 47% (0.09 eV; always guessing the measured median gives 34%), too strong in 6 of 14, with the right sign in 10 of 11 changes over 0.1 eV. Lone atoms' binding, nearly all on metals, had a median error of 26% (0.53 eV; always guessing the measured median gives 15%), too strong in 21 of 26, with the right sign in 48 of 62 changes over 0.1 eV. Whether the flat cluster of six is the lower gave the observed wetting in 50 of 59 pairs, and wrongly said 'wets' in 9 and 'does not wet' in 0, while guessing that metals alone are wetted gets 50. No nitride, silica or passivated face was among these. A search of twice the effort from another seed, on 25 random pairs of this sort, ended over 0.1 eV lower for 8 of 129 structures and as much higher for 1 (by at most 1.2 eV, or 11% of that one's binding against free atoms). It found 6 forms that the first hadn't, and missed 3. With a denser mesh (and a metal one layer thicker) or a wider sheet, the binding per atom of 12 clusters of four against free atoms moved by at most 0.09 eV (2%). Heaped less flat moved by at most 0.11 eV (10% of its mean size), but for one case whose new search missed the lowest heap, by 2.0 eV.", "energies_eV": {"binding per atom, against lone adatoms": {"r²SCAN+rVV10": 0.42, "RPBE": 0.43, "PBEsol": 0.44}, "binding of the last atom, against a lone adatom": {"r²SCAN+rVV10": 0.79, "RPBE": 0.81, "PBEsol": 0.85}, "binding per atom, against free atoms": {"r²SCAN+rVV10": 3.11, "RPBE": 2.47, "PBEsol": 3.43}}, "agreement_on_the_sign": {"binding per atom, against lone adatoms": "all 3 methods agree"}, "forms_not_found": {"heaped": "The potentials' search gave no heaped structure, so DFT tried none."}, "structures_in_r²SCAN+rVV10": {"surface_cell_ang": [[11.53, 0.0], [5.77, 9.99]], "flat": {"shape": "planar", "raised_atoms": 0, "distances_between_neighbours_ang": [2.92, 2.92, 2.92], "each_atom's_nearest_in_the_slab_ang": ["Ag 2.88, Ag 2.90, Ag 2.90", "Ag 2.88, Ag 2.90, Ag 2.90", "Ag 2.88, Ag 2.90, Ag 2.90"], "heights_over_the_clean_slab's_highest_atom_but_H_ang": [2.37, 2.37, 2.37], "largest_move_of_a_slab_atom_but_H_ang": 0.07, "bader_charge_e": 0.17, "atoms'_Hirshfeld_moments_muB": [0.0, 0.0, 0.0], "moment_of_the_cell_muB": 0.0, "work_function_eV": 4.36, "binding_within_the_cluster_lifted_off_and_frozen_eV": 4.84, "binding_of_that_frozen_cluster_to_the_slab_eV": 4.5, "distance_to_its_periodic_image_ang": 8.6, "atoms_from_its_middle_ang": ["Sb -1.46 0.84 0.00", "Sb 0.00 -1.69 0.00", "Sb 1.46 0.84 0.00"], "nearest_slab_atoms_ang": ["Ag 2.90 1.67 -2.35", "Ag -2.90 1.67 -2.35", "Ag 0.00 -3.35 -2.35", "Ag 0.00 1.72 -2.35", "Ag 1.49 -0.87 -2.35", "Ag -1.50 -0.87 -2.34"]}}, "lone_adatom": {"binding_against_the_free_atom_eV": {"r²SCAN+rVV10": 2.69, "RPBE": 2.04, "PBEsol": 2.99}, "in_r²SCAN+rVV10": {"each_atom's_nearest_in_the_slab_ang": ["Ag 2.69, Ag 2.69, Ag 2.70"], "heights_over_the_clean_slab's_highest_atom_but_H_ang": [2.05], "largest_move_of_a_slab_atom_but_H_ang": 0.1, "bader_charge_e": 0.04, "atoms'_Hirshfeld_moments_muB": [0.0], "moment_of_the_cell_muB": 0.0, "work_function_eV": 4.66}}, "free_atom's_unpaired_electrons": {"r²SCAN+rVV10": 3.0, "RPBE": 3.0, "PBEsol": 3.0}, "clean_slab_in_r²SCAN+rVV10": {"work_function_eV": 4.53}, "other_runs": "Those of the lone adatom, the clean slab and the other references are in this pair's record of two atoms, and each smaller cluster's in its own.", "run_times": ["search for a cluster's structures on the learned potential PET-MAD-S v1.6.0 (67 atoms): 313 s on 8 vCPUs (AMD EPYC).", "search for a cluster's structures on the learned potential PET-OMat-S v1.0.0 (67 atoms): 162 s on 8 vCPUs (AMD EPYC).", "r²SCAN+rVV10 points of a first look at a cluster (first steps chosen on PET-MAD-S v1.6.0, corrected to them), in the DFT code, 4 runs (67 atoms): 17 to 18 s each on one H100.", "r²SCAN+rVV10 points of a first look at a cluster (first steps chosen on PET-OMat-S v1.0.0, corrected to them), in the DFT code, 4 runs (67 atoms): 15 to 16 s each on one H100.", "r²SCAN+rVV10 points that relax a cluster, with the search for lower states (first steps chosen on PET-OMat-S v1.0.0, corrected to them), in the DFT code, 2 runs (67 atoms): 35 to 37 s each on one H100.", "RPBE points that relax a cluster, with the search for lower states (first steps chosen on PET-OMat-S v1.0.0, corrected to them), in the DFT code (67 atoms): 27 s on one H100.", "PBEsol points that relax a cluster, with the search for lower states (first steps chosen on PET-OMat-S v1.0.0, corrected to them), in the DFT code (67 atoms): 28 s on one H100.", "r²SCAN+rVV10 single points of a cluster lifted off its slab, with the search for lower states, in the DFT code (3 atoms): 9 s on one H100."]}